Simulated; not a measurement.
{"formula": "Ba2PtSn3", "space_group": "Fmmm", "property": "orbital make-up of the electronic states", "method": {"name": "r²SCAN, with Löwdin's projections of the states", "program": "our DFT code", "known_error": "In our tests on 61 crystals, our DFT code and VASP agreed within 0.05 eV on a centre and 1 point on a share nine times in ten, but another choice of orbitals often changes a share by 10 to 60% of itself, and typically moves a centre by 0.1 eV, or by 0.3 for an early metal's d and 0.7 for a metal's p."}, "notes": ["Our DFT code projects the states on free atoms' orbitals, made orthogonal by Löwdin's method, and our own script averages over energy, so counts and shares are approximate.", "A shell's centre is the mean energy of the middle 80% of its filled states, over all its element's atoms, and its marks are the means around their 10% and 90% points. Its count includes its share of the bonds, so a formally empty shell has one too.", "Energies are from the Fermi level, and states are counted down to −12 eV, or −17 for Ba 5p, Sn 5s and Sn 5p. A shell may have gaps between its marks, so its centre is a mean and needn't be a level. Weight in a distant band can pull a mark far out, and the centre too.", "Densities of states are of both spins, and are converged to about 5%, except beside narrow peaks and in dips. Those at the Fermi level are averaged over about 0.1 eV, so beside a steep edge they take in its tail.", "The rest of the states lies in shells that aren't named, such as most elements' outer s, or in no orbital, as between the atoms. Most metals' empty p shells aren't projected on, so their neighbours' counts and shares take in part of that weight.", "The empty d shell of Ba is projected on for the shares, and not for the counts.", "The d shell of Ba is wide enough to take in part of the neighbours' states, so its weight at the Fermi level can be too high.", "These states are calculated without spin–orbit coupling, which would split Ba 5p, Pt 5d and Sn 5p."], "values": {"filled_shells": {"Ba 5p": {"electrons_per_atom": 6.0, "centre_eV": -13.76, "lower_mark_eV": -13.9, "upper_mark_eV": -13.6}, "Pt 5d": {"electrons_per_atom": 9.3, "centre_eV": -2.75, "lower_mark_eV": -3.9, "upper_mark_eV": -1.5}, "Sn 5s": {"electrons_per_atom": 1.5, "centre_eV": -7.3, "lower_mark_eV": -9.0, "upper_mark_eV": -2.9}, "Sn 5p": {"electrons_per_atom": 3.2, "centre_eV": -2.23, "lower_mark_eV": -6.1, "upper_mark_eV": -0.4}}, "states_at_the_fermi_level_per_eV_per_atom": 0.49, "mean_states_per_eV_per_atom_in_ranges_from_the_fermi_level": {"−1.5 to 0 eV": 0.67, "−0.3 to 0 eV": 0.62, "0 to 0.3 eV": 0.46, "0 to 1.5 eV": 0.38}, "shares_at_the_fermi_level_percent": {"Sn 5p": 50, "Ba 5d": 30, "Pt 5d": 12, "Sn 5s": 2, "the rest": 6}, "states_at_the_fermi_level_per_eV_per_atom_of_its_element": {"Ba 5d": 0.45, "Pt 5d": 0.35, "Sn 5s": 0.016, "Sn 5p": 0.49}}, "structure": {"cell": {"a": 9.491, "b": 10.184, "c": 16.447}, "sites": [["Ba", "8f", 0.25, 0.25, 0.25], ["Ba", "8h", 0, 0.2475, 0], ["Pt", "8i", 0, 0, 0.1668], ["Sn", "8i", 0, 0, 0.3256], ["Sn", "16n", 0.239, 0, 0.0873]], "relaxed_in": "r²SCAN", "starting_structure": "a guess, made by putting other elements into a known structure and scaling its cell"}, "ground_state": {"method": "r²SCAN", "program": "our DFT code", "energy_above_hull_meV_per_atom": 28, "magnetic_order": "none"}, "notes_on_the_results": {"notes": ["Within 1.5 eV of the Fermi level the density of states, per eV and atom and averaged over about 0.1 eV, is highest (1.11) at −0.90 eV. It stays above half of that from −1.68 to −0.78 eV, which reaches beyond those 1.5 eV. Within 1.5 eV of the Fermi level it is lowest (0.19) at −0.60 eV."]}, "run_times": {"this_property": ["Our DFT code, r²SCAN single point with density of states, 2 runs (12 atoms, 6×6×6 k-mesh, 11×11×11 k-mesh for the density of states): 34 to 69 s each on 16 vCPUs.", "Of these, the runs added for the analysis of the shells (methods run: r²SCAN) used 9.1 vCPU-minutes.", "Of these, the runs added for the analysis of the Fermi level (methods run: r²SCAN) used 18 vCPU-minutes.", "A calculation may also rest on runs that weren't added for it."]}}